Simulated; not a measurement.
{"subject": "Diffusion of F along the coincidence interface of Rh(111) with two sheets of graphene", "series": ["Solutes and the host's own atoms diffusing along the coincidence interface of Rh(111) with two sheets of graphene, in which the moving element changes", "Diffusion of F along interfaces of Rh (fcc), in which the liner or cap changes"], "method": "Plane-wave PAW r²SCAN+rVV10, at a cutoff of 570 eV, with no spin–orbit coupling, zero-point energy, tunnelling or entropy. The periodic cell has 155 sites and one defect, 9.7 Å from its images. Its size is fixed, as are the atoms at its second interface, 15.8 Å away through the Rh and 6.4 Å on the other side. The sheets were kept from sliding as a whole. The perfect crystal's cell has 108 sites, and meshes that are about as dense. A learned potential proposed the defect's forms and the hops between them, some of several atoms at once, from 4.5 Å into the Rh, where heights are negative, to 1.0 Å beyond the interface. The guest wasn't tried on the sites of the C or inside that, where it may lie lower. An optimiser of ours then relaxed on r²SCAN+rVV10's forces the forms that might be lowest, and the forms and saddles of the lowest routes, aiming at 0.03 eV/Å, on 6 k-points and with a Gaussian smearing of 0.25 eV. Those runs had no spin. Hops in which atoms pass from site to site in a ring round the cell were left out. Each relaxed hop was traced from end to end, in steps that move no atom by more than about 1 Å, so a short one may have no points but its ends and its top. No frequencies were calculated. Each energy is a single point on 35 k-points, with a search for lower electronic states, extrapolated from a smearing of 0.15 eV. There the program solves a few k-points and interpolates to the rest, and the search's trials take a coarser mesh. The other methods are such single points on r²SCAN+rVV10's deciding structures, on 35 k-points, scaled to their own volume of Rh: rev-vdW-DF2 (510 eV, lengths × 1.0064) and RPBE+D4 (510 eV, lengths × 0.995). Lengths, charges and moments are r²SCAN+rVV10's. A route is a chain of hops that carries F on without end, at least partly along the named direction, and its migration barrier is its highest point over that defect's lowest form. A guest and its vacancy or extra atom travel together, within about half the cell's width, so routes on which they part are left out. Each activation energy counts from the lowest state in its own cell, so where the interface binds the mover it can have a higher one than the crystal and still carry more. An activation energy adds the cost of forming that defect from the lowest state of F in the same cell, with the host's atoms taken from or given to the perfect crystal.", "known_errors": "In random cases without a gap, a second search, twice as hard and on another potential, changed the easiest direction's value by 0.03 eV on average (2% of the mean value), and by over 0.1 eV in 4 of 32, and the other direction's by 0.02 eV on average (1% of the mean value), and by over 0.1 eV in 3 of 32. In tests, mostly of metals' grain boundaries, a new search in a cell of about twice the area changed the easiest direction's value by 0.15 eV on average (8% of the mean value), and by over 0.1 eV in 7 of 12, and the other direction's by 0.13 eV on average (6% of the mean value), and by over 0.1 eV in 3 of 11. One ordered boundary or interface at 0 K isn't a real one, which is more disordered and has many routes.", "lab_check": "This sort missed its lab check, of activation energies along wires' interfaces. Differences between liners or caps were off by 0.39 eV, or 128% of their measured size. Real liners and caps are often amorphous, and ours are crystals.", "clean_interface": {"method": "r²SCAN+rVV10", "surface_cells_of_wire_and_partner": [13, 16], "angle_between_their_shortest_lattice_vectors_deg": 13.9, "wire_strain_percent": 0, "partner_principal_strains_percent": [-1.6, -1.6], "wire_thickness_A": 15.8, "partner_thickness_A": 6.4, "wire_atoms_in_a_full_layer": 13, "wire_atoms_added_at_the_interface": 0, "wires_outer_layers": [{"atoms": 13, "spacing_from_the_partners_first_layer_A": 3.16}], "pairs_across_the_interface": {"Rh-C": {"shortest_A": 2.91}}, "work_of_separation_J_m2": 0.61, "work_of_parting_one_layer_within_the_wire_J_m2": 5.23, "found_by": "learned potentials' searches over translations and the number of the wire's atoms, with the lowest forms relaxed in r²SCAN+rVV10. The orientation and termination were chosen, and the interface was kept sharp."}, "doubts": ["Some of these results are doubtful; see the notes after them."], "in_the_perfect_crystal": [{"defect": "F on a site", "searched": {"PET-MAD": {"starts": 5, "forms": 1}, "r²SCAN+rVV10": {"forms": 1}}, "forms": [{"form": "A", "F": {"neighbours_A": {"Rh": [2.32, 2.33, 2.34]}, "next_atom_beyond_those_A": 2.72, "Voronoi_volume_A3": 13.5, "from_the_nearest_Rh_site_A": 0.5, "Bader_charge_e": -0.68}, "over_the_lowest_form_eV": {"r²SCAN+rVV10": 0.0}}], "lowest_form_over_the_lowest_state_of_F_here_eV": {"r²SCAN+rVV10": 0.0, "rev-vdW-DF2": 0.0, "RPBE+D4": 0.0}}, {"defect": "F in place of Rh, with one Rh vacancy", "searched": {"PET-MAD": {"starts": 24, "forms": 6, "paths": 65}, "r²SCAN+rVV10": {"forms": 1, "paths": 1}}, "forms": [{"form": "A", "F": {"neighbours_A": {"Rh": [2.29, 2.3, 2.3, 2.31]}, "next_atom_beyond_those_A": 3.0, "Voronoi_volume_A3": 16.1, "from_the_nearest_Rh_site_A": 1.34, "Bader_charge_e": -0.68}, "emptiest_Rh_site_before_it_was_emptied": {"neighbours_A": {"Rh": [2.68, 2.68, 2.68, 2.68, 2.68, 2.68, 2.68, 2.68, 2.68, 2.68, 2.68, 2.68]}, "next_atom_beyond_those_A": 3.79, "Voronoi_volume_A3": 13.6}, "nearest_atom_to_that_site_now_A": 1.34, "F_to_that_A": 1.34, "over_the_lowest_form_eV": {"r²SCAN+rVV10": 0.0}}], "lowest_form_over_the_lowest_state_of_F_here_eV": {"r²SCAN+rVV10": 0.87, "rev-vdW-DF2": 0.9, "RPBE+D4": 1.55}, "main_hops": [{"hop": 1, "between_forms": ["A", "A"], "atoms_that_move_A": [["Rh", 2.64], ["F", 1.34]], "F_at_the_top": {"neighbours_A": {"Rh": [2.11, 2.45, 2.49, 2.5, 2.53, 2.66, 2.73, 2.74, 2.75]}, "next_atom_beyond_those_A": 2.94, "Voronoi_volume_A3": 12.7, "Bader_charge_e": -0.69}, "top_over_its_two_ends_eV": {"r²SCAN+rVV10": [1.94, 1.94]}, "top_over_the_lowest_form_eV": {"r²SCAN+rVV10": 1.94}}], "lowest_route_in_any_direction": {"hops_in_a_repeat": 2, "repeat_A": 2.67, "highest_hop": 1, "migration_barrier_eV": {"r²SCAN+rVV10": 1.94, "rev-vdW-DF2": 1.84, "RPBE+D4": 1.86}}}, {"defect": "F as an interstitial", "searched": {"PET-MAD": {"starts": 23, "forms": 2, "paths": 8}, "r²SCAN+rVV10": {"forms": 2, "paths": 1}}, "forms": [{"form": "A", "F": {"neighbours_A": {"Rh": [1.98, 1.98, 1.98, 1.98]}, "next_atom_beyond_those_A": 3.14, "Voronoi_volume_A3": 10.9, "Bader_charge_e": -0.65}, "over_the_lowest_form_eV": {"r²SCAN+rVV10": 0.0}}, {"form": "B", "F": {"neighbours_A": {"Rh": [2.13, 2.13, 2.13, 2.14, 2.15, 2.15]}, "next_atom_beyond_those_A": 3.24, "Voronoi_volume_A3": 9.7, "Bader_charge_e": -0.7}, "over_the_lowest_form_eV": {"r²SCAN+rVV10": 1.03}}], "lowest_form_over_the_lowest_state_of_F_here_eV": {"r²SCAN+rVV10": 1.47, "rev-vdW-DF2": 1.54, "RPBE+D4": 1.8}, "main_hops": [{"hop": 1, "between_forms": ["A", "B"], "atoms_that_move_A": [["F", 1.66]], "F_at_the_top": {"neighbours_A": {"Rh": [2.13, 2.13, 2.13, 2.14, 2.15, 2.15]}, "next_atom_beyond_those_A": 3.24, "Voronoi_volume_A3": 9.7, "Bader_charge_e": -0.7}, "top": "Its higher end, as no barrier was found between the two.", "top_over_its_two_ends_eV": {"r²SCAN+rVV10": [1.03, 0.0]}, "top_over_the_lowest_form_eV": {"r²SCAN+rVV10": 1.03}}], "lowest_route_in_any_direction": {"hops_in_a_repeat": 2, "repeat_A": 2.67, "highest_hop": 1, "migration_barrier_eV": {"r²SCAN+rVV10": 1.03, "rev-vdW-DF2": 0.83, "RPBE+D4": 0.79}}}], "at_the_interface": [{"defect": "F on a site", "searched": {"PET-MAD": {"starts": 26, "forms": 13}, "r²SCAN+rVV10": {"forms": 6}}, "forms": [{"form": "A", "F": {"height_A": -0.62, "neighbours_A": {"Rh": [2.08, 2.08]}, "next_atom_beyond_those_A": 2.53, "Voronoi_volume_A3": 17.1, "from_the_nearest_Rh_site_A": 1.51, "Bader_charge_e": -0.67}, "over_the_lowest_form_eV": {"r²SCAN+rVV10": 0.0}}, {"form": "B", "F": {"height_A": -0.67, "neighbours_A": {"Rh": [2.09, 2.09]}, "next_atom_beyond_those_A": 2.57, "Voronoi_volume_A3": 16.9, "from_the_nearest_Rh_site_A": 1.44, "Bader_charge_e": -0.67}, "over_the_lowest_form_eV": {"r²SCAN+rVV10": 0.06}}, {"form": "C", "F": {"height_A": -0.69, "neighbours_A": {"Rh": [2.08, 2.09]}, "next_atom_beyond_those_A": 2.5, "Voronoi_volume_A3": 17.1, "from_the_nearest_Rh_site_A": 1.41, "Bader_charge_e": -0.67}, "over_the_lowest_form_eV": {"r²SCAN+rVV10": 0.07}}, {"form": "D", "F": {"height_A": -0.7, "neighbours_A": {"Rh": [2.07, 2.09]}, "next_atom_beyond_those_A": 2.48, "Voronoi_volume_A3": 16.8, "from_the_nearest_Rh_site_A": 1.43, "Bader_charge_e": -0.67}, "over_the_lowest_form_eV": {"r²SCAN+rVV10": 0.11}}], "lowest_form_over_the_lowest_state_of_F_here_eV": {"r²SCAN+rVV10": 0.7, "rev-vdW-DF2": 0.66, "RPBE+D4": 0.83}}, {"defect": "F in place of Rh, with one Rh vacancy", "not_calculated": "The learned potential put this defect's forms, and any routes that it found, over 1 eV above another's."}, {"defect": "F as an interstitial", "searched": {"PET-MAD": {"starts": 103, "forms": 17, "paths": 37}, "r²SCAN+rVV10": {"forms": 3, "paths": 3, "further_tops_looked_at": 2}}, "forms": [{"form": "A", "F": {"height_A": -0.24, "neighbours_A": {"Rh": [2.14, 2.15, 2.15], "C": [2.33, 2.6, 2.6, 2.61]}, "next_atom_beyond_those_A": 3.15, "Voronoi_volume_A3": 13.8, "Bader_charge_e": -0.67}, "over_the_lowest_form_eV": {"r²SCAN+rVV10": 0.0}}, {"form": "B", "F": {"height_A": -0.27, "neighbours_A": {"Rh": [2.13, 2.14, 2.16], "C": [2.36, 2.4]}, "next_atom_beyond_those_A": 2.67, "Voronoi_volume_A3": 13.6, "Bader_charge_e": -0.67}, "over_the_lowest_form_eV": {"r²SCAN+rVV10": 0.11}}, {"form": "C", "F": {"height_A": -0.27, "neighbours_A": {"Rh": [2.12, 2.15, 2.16], "C": [2.33, 2.51, 2.53]}, "next_atom_beyond_those_A": 2.83, "Voronoi_volume_A3": 13.7, "Bader_charge_e": -0.67}, "over_the_lowest_form_eV": {"r²SCAN+rVV10": 0.14}}], "lowest_form_over_the_lowest_state_of_F_here_eV": {"r²SCAN+rVV10": 0.0, "rev-vdW-DF2": 0.0, "RPBE+D4": 0.0}, "main_hops": [{"hop": 1, "between_forms": ["C", "C"], "atoms_that_move_A": [["F", 2.65]], "F_at_the_top": {"height_A": -0.17, "neighbours_A": {"Rh": [2.08, 2.08]}, "next_atom_beyond_those_A": 2.4, "Voronoi_volume_A3": 13.8, "Bader_charge_e": -0.66}, "top_over_its_two_ends_eV": {"r²SCAN+rVV10": [0.22, 0.22]}, "top_over_the_lowest_form_eV": {"r²SCAN+rVV10": 0.36}}, {"hop": 2, "between_forms": ["A", "B"], "atoms_that_move_A": [["F", 2.69]], "F_at_the_top": {"height_A": -0.17, "neighbours_A": {"Rh": [2.05, 2.11, 2.46], "C": [2.31, 2.35]}, "next_atom_beyond_those_A": 2.69, "Voronoi_volume_A3": 13.9, "Bader_charge_e": -0.66}, "top_over_its_two_ends_eV": {"r²SCAN+rVV10": [0.42, 0.31]}, "top_over_the_lowest_form_eV": {"r²SCAN+rVV10": 0.42}}, {"hop": 3, "between_forms": ["B", "C"], "atoms_that_move_A": [["F", 2.61]], "F_at_the_top": {"height_A": -0.19, "neighbours_A": {"Rh": [2.09, 2.1, 2.36], "C": [2.3, 2.45, 2.54]}, "next_atom_beyond_those_A": 2.77, "Voronoi_volume_A3": 13.8, "Bader_charge_e": -0.66}, "top_over_its_two_ends_eV": {"r²SCAN+rVV10": [0.31, 0.28]}, "top_over_the_lowest_form_eV": {"r²SCAN+rVV10": 0.42}}], "lowest_route_along_[-101]": {"hops_in_a_repeat": 5, "repeat_A": {"[-101]": 9.37, "[1-21]": 2.32}, "highest_hop": 3, "migration_barrier_eV": {"r²SCAN+rVV10": 0.42, "rev-vdW-DF2": 0.35, "RPBE+D4": 0.45}}, "lowest_route_along_[1-21]": {"hops_in_a_repeat": 5, "repeat_A": {"[-101]": 9.37, "[1-21]": 2.32}, "highest_hop": 3, "migration_barrier_eV": {"r²SCAN+rVV10": 0.42, "rev-vdW-DF2": 0.35, "RPBE+D4": 0.45}}}], "result": {"in the perfect crystal": {"carried_in_r²SCAN+rVV10_by": "F as an interstitial", "activation_energy_eV": {"r²SCAN+rVV10": 2.5, "rev-vdW-DF2": 2.37, "RPBE+D4": 2.59}}, "along [-101]": {"carried_in_r²SCAN+rVV10_by": "F as an interstitial", "activation_energy_eV": {"r²SCAN+rVV10": 0.42, "rev-vdW-DF2": 0.35, "RPBE+D4": 0.45}}, "along [1-21]": {"carried_in_r²SCAN+rVV10_by": "F as an interstitial", "activation_energy_eV": {"r²SCAN+rVV10": 0.42, "rev-vdW-DF2": 0.35, "RPBE+D4": 0.45}}, "segregation_energy_eV_negative_if_bound": {"r²SCAN+rVV10": -3.22, "rev-vdW-DF2": -3.06, "RPBE+D4": -3.46}, "easiest_top_over_the_lowest_state_in_the_perfect_crystal_eV": {"r²SCAN+rVV10": -2.8, "rev-vdW-DF2": -2.71, "RPBE+D4": -3.01}, "easiest_direction_less_the_perfect_crystal_eV": {"r²SCAN+rVV10": -2.08, "rev-vdW-DF2": -2.02, "RPBE+D4": -2.14}, "agreement": "The methods agree on the sign. In r²SCAN+rVV10, rev-vdW-DF2 and RPBE+D4 the activation energy is lower along the interface. They span 0.12 eV, or 6% of the largest.", "with_the_segregation_energy_counted": {"about": "That difference plus the segregation energy is the change in the activation energy of the flux of F, while it's dilute and in equilibrium with the perfect crystal. A strongly bound one soon fills its sites, and then gains less.", "easiest_direction_less_the_perfect_crystal_eV": {"r²SCAN+rVV10": -5.3, "rev-vdW-DF2": -5.08, "RPBE+D4": -5.6}, "agreement": "The methods agree on the sign. In r²SCAN+rVV10, rev-vdW-DF2 and RPBE+D4 that flux has a lower activation energy along the interface. They span 0.52 eV, or 9% of the largest."}, "log10_rates": {"about": "The common logarithm of (kT/h) exp(−E/kT), per second, with that activation energy as E. The prefactor is assumed, and entropies and correlation are left out, so it may be off by a few powers of ten.", "at_100_C": {"easiest direction": {"r²SCAN+rVV10": 7.2, "rev-vdW-DF2": 8.2, "RPBE+D4": 6.8, "spread": 1.4}, "perfect crystal": {"r²SCAN+rVV10": -20.9, "rev-vdW-DF2": -19.1, "RPBE+D4": -22.1, "spread": 3.0}}, "at_400_C": {"easiest direction": {"r²SCAN+rVV10": 10.0, "rev-vdW-DF2": 10.5, "RPBE+D4": 9.8, "spread": 0.7}, "perfect crystal": {"r²SCAN+rVV10": -5.6, "rev-vdW-DF2": -4.6, "RPBE+D4": -6.2, "spread": 1.6}}}}, "structures": {"of": "F as an interstitial, at the interface, relaxed in r²SCAN+rVV10", "cell_A": [[9.3746, 2.3196, 0.0], [-6.6962, 6.9589, 0.0], [0.0, 0.0, 22.1977]], "interface_at_z_A": 11.1, "symbols": "Rh Rh Rh Rh Rh Rh Rh Rh Rh Rh Rh Rh Rh C C C C C C C C C C C C C C C C C C C C C C C C C C C C C C C C Rh Rh Rh Rh Rh Rh Rh Rh Rh Rh Rh Rh Rh Rh Rh Rh Rh Rh Rh Rh Rh Rh Rh Rh Rh Rh Rh Rh Rh Rh Rh Rh Rh Rh Rh Rh Rh Rh Rh Rh Rh Rh Rh Rh Rh Rh Rh Rh Rh Rh Rh Rh Rh Rh Rh Rh Rh Rh Rh Rh Rh Rh Rh Rh Rh Rh Rh Rh Rh Rh Rh Rh Rh Rh Rh Rh Rh Rh C C C C C C C C C C C C C C C C C C C C C C C C C C C C C C C C F", "lowest_form_A": [[9.03, 2.5, 18.63], [-1.7, 2.51, 18.7], [-3.03, 4.83, 18.7], [-4.35, 7.18, 18.63], [0.97, 2.53, 18.63], [-0.33, 4.84, 18.62], [-1.7, 7.15, 18.62], [3.67, 2.55, 18.7], [2.35, 4.85, 18.7], [0.98, 7.18, 18.62], [6.33, 2.54, 18.7], [5.01, 4.84, 18.72], [3.69, 7.16, 18.7], [2.35, 0.58, 16.37], [3.34, 1.57, 16.11], [-2.7, 5.8, 16.1], [-1.7, 6.78, 16.35], [4.68, 1.19, 16.09], [5.68, 2.14, 15.91], [-1.03, 4.07, 16.09], [-0.01, 5.02, 16.35], [-0.35, 6.39, 16.39], [0.67, 7.37, 16.35], [7.01, 1.77, 16.1], [8.01, 2.73, 16.09], [0.66, 2.35, 16.37], [1.67, 3.3, 16.09], [1.34, 4.65, 16.1], [2.34, 5.62, 15.91], [2.01, 6.96, 16.09], [3.01, 7.92, 16.11], [9.35, 2.32, 16.37], [0.99, 0.98, 16.42], [3.0, 2.91, 15.91], [4.0, 3.87, 15.66], [3.66, 5.23, 15.66], [4.67, 6.2, 15.66], [4.34, 7.55, 15.91], [-4.03, 6.18, 16.09], [5.35, 3.48, 15.66], [6.36, 4.46, 15.66], [-3.36, 3.5, 15.66], [-2.36, 4.46, 15.91], [7.68, 4.08, 15.91], [-0.7, 2.72, 16.11], [-5.71, 6.4, 20.83], [-0.34, 1.75, 20.83], [-1.68, 4.08, 20.83], [-3.03, 6.4, 20.82], [2.33, 1.75, 20.83], [0.98, 4.06, 20.82], [-0.35, 6.39, 20.82], [5.01, 1.74, 20.83], [3.66, 4.06, 20.84], [2.32, 6.4, 20.83], [1.0, 8.71, 20.82], [6.36, 4.07, 20.84], [5.01, 6.4, 20.84], [-4.37, 5.62, 0.79], [0.99, 0.98, 0.79], [-0.35, 3.3, 0.8], [-1.69, 5.62, 0.79], [3.67, 0.98, 0.8], [2.33, 3.3, 0.79], [0.99, 5.62, 0.79], [-0.35, 7.94, 0.79], [5.01, 3.3, 0.8], [3.67, 5.62, 0.8], [2.33, 7.94, 0.8], [7.68, 3.3, 0.8], [-3.03, 3.3, 0.8], [-3.02, 4.85, 2.98], [-4.36, 7.17, 2.98], [0.98, 2.53, 2.98], [-0.35, 4.84, 2.98], [-1.69, 7.17, 2.98], [3.67, 2.53, 2.99], [2.32, 4.84, 2.98], [0.99, 7.16, 2.98], [6.35, 2.52, 2.98], [5.01, 4.84, 2.98], [3.67, 7.16, 2.99], [9.03, 2.52, 2.98], [-1.69, 2.52, 2.99], [-1.69, 4.06, 5.17], [-3.03, 6.4, 5.17], [2.32, 1.76, 5.17], [0.99, 4.07, 5.17], [-0.35, 6.39, 5.16], [5.0, 1.76, 5.18], [3.67, 4.07, 5.18], [2.34, 6.4, 5.17], [1.0, 8.71, 5.17], [6.34, 4.07, 5.18], [5.01, 6.39, 5.18], [-5.7, 6.4, 5.17], [-0.35, 1.74, 5.17], [-0.35, 3.31, 7.36], [-1.69, 5.62, 7.32], [3.68, 0.97, 7.36], [2.33, 3.3, 7.34], [0.99, 5.62, 7.32], [-0.35, 7.94, 7.32], [5.01, 3.3, 7.34], [3.67, 5.62, 7.34], [2.32, 7.93, 7.36], [7.68, 3.3, 7.34], [-3.03, 3.3, 7.34], [-4.37, 5.62, 7.34], [0.99, 0.98, 7.32], [0.99, 2.51, 9.49], [-0.35, 4.77, 9.45], [-1.76, 7.2, 9.45], [3.65, 2.53, 9.5], [2.35, 4.83, 9.49], [1.05, 7.21, 9.45], [6.35, 2.55, 9.49], [5.01, 4.84, 9.51], [3.68, 7.17, 9.5], [9.04, 2.53, 9.49], [-1.69, 2.51, 9.49], [-3.05, 4.84, 9.49], [-4.38, 7.17, 9.49], [2.33, 0.59, 12.76], [-3.02, 7.17, 12.87], [-2.69, 5.81, 12.89], [-1.36, 5.42, 13.05], [4.68, 1.18, 12.9], [-0.68, 7.75, 13.05], [-1.02, 4.07, 12.9], [0.32, 3.69, 12.87], [-0.35, 6.39, 13.18], [1.0, 6.0, 13.05], [7.01, 1.75, 12.89], [1.66, 8.32, 12.87], [0.66, 2.34, 12.76], [2.0, 1.95, 12.74], [1.33, 4.66, 12.89], [2.66, 4.27, 12.68], [2.0, 6.97, 12.9], [3.33, 6.59, 12.69], [9.36, 2.33, 12.76], [-5.37, 6.59, 12.74], [3.0, 2.91, 12.67], [4.34, 2.52, 12.69], [3.66, 5.24, 12.6], [5.01, 4.85, 12.51], [-5.04, 5.24, 12.67], [-3.69, 4.85, 12.68], [5.34, 3.49, 12.6], [6.68, 3.1, 12.68], [-3.36, 3.5, 12.6], [-2.02, 3.11, 12.69], [-1.68, 1.75, 12.67], [-0.35, 1.37, 12.74], [-0.36, 6.4, 10.86]], "top_of_the_easiest_route_A": [[9.03, 2.5, 18.63], [-1.7, 2.51, 18.7], [-3.03, 4.83, 18.7], [-4.35, 7.18, 18.63], [0.97, 2.53, 18.63], [-0.33, 4.84, 18.62], [-1.7, 7.15, 18.62], [3.67, 2.55, 18.7], [2.35, 4.85, 18.7], [0.98, 7.18, 18.62], [6.33, 2.54, 18.7], [5.01, 4.84, 18.72], [3.69, 7.16, 18.7], [2.35, 0.58, 16.37], [3.34, 1.57, 16.11], [-2.7, 5.8, 16.1], [-1.7, 6.78, 16.35], [4.68, 1.19, 16.09], [5.68, 2.14, 15.91], [-1.03, 4.07, 16.09], [-0.01, 5.02, 16.35], [-0.35, 6.39, 16.39], [0.67, 7.37, 16.35], [7.01, 1.77, 16.1], [8.01, 2.73, 16.09], [0.66, 2.35, 16.37], [1.67, 3.3, 16.09], [1.34, 4.65, 16.1], [2.34, 5.62, 15.91], [2.01, 6.96, 16.09], [3.01, 7.92, 16.11], [9.35, 2.32, 16.37], [0.99, 0.98, 16.42], [3.0, 2.91, 15.91], [4.0, 3.87, 15.66], [3.66, 5.23, 15.66], [4.67, 6.2, 15.66], [4.34, 7.55, 15.91], [-4.03, 6.18, 16.09], [5.35, 3.48, 15.66], [6.36, 4.46, 15.66], [-3.36, 3.5, 15.66], [-2.36, 4.46, 15.91], [7.68, 4.08, 15.91], [-0.7, 2.72, 16.11], [-5.7, 6.4, 20.83], [-0.34, 1.75, 20.83], [-1.67, 4.08, 20.82], [-3.03, 6.4, 20.81], [2.33, 1.75, 20.83], [0.99, 4.06, 20.82], [-0.34, 6.39, 20.81], [5.01, 1.74, 20.82], [3.66, 4.06, 20.83], [2.32, 6.4, 20.82], [1.01, 8.71, 20.81], [6.36, 4.07, 20.83], [5.01, 6.4, 20.83], [-4.36, 5.62, 0.79], [1.0, 0.98, 0.79], [-0.34, 3.3, 0.79], [-1.68, 5.62, 0.78], [3.68, 0.98, 0.78], [2.34, 3.3, 0.79], [1.0, 5.62, 0.78], [-0.34, 7.94, 0.78], [5.02, 3.3, 0.79], [3.68, 5.62, 0.79], [2.33, 7.93, 0.78], [7.69, 3.3, 0.79], [-3.02, 3.3, 0.79], [-3.02, 4.85, 2.97], [-4.36, 7.17, 2.97], [1.0, 2.52, 2.98], [-0.34, 4.84, 2.97], [-1.68, 7.17, 2.97], [3.68, 2.52, 2.98], [2.34, 4.84, 2.97], [1.0, 7.16, 2.97], [6.36, 2.52, 2.97], [5.02, 4.84, 2.97], [3.68, 7.17, 2.97], [9.04, 2.52, 2.98], [-1.68, 2.52, 2.98], [-1.68, 4.08, 5.16], [-3.02, 6.4, 5.15], [2.34, 1.75, 5.17], [1.01, 4.08, 5.16], [-0.34, 6.39, 5.16], [5.02, 1.75, 5.16], [3.69, 4.07, 5.16], [2.34, 6.4, 5.16], [1.0, 8.71, 5.16], [6.36, 4.07, 5.16], [5.02, 6.39, 5.16], [-5.69, 6.38, 5.16], [-0.34, 1.74, 5.16], [-0.33, 3.3, 7.28], [-1.67, 5.62, 7.33], [3.68, 0.98, 7.32], [2.35, 3.3, 7.32], [1.0, 5.62, 7.32], [-0.34, 7.94, 7.33], [5.02, 3.3, 7.33], [3.68, 5.62, 7.32], [2.34, 7.94, 7.32], [7.7, 3.3, 7.32], [-3.02, 3.3, 7.33], [-4.35, 5.62, 7.32], [1.01, 0.98, 7.33], [1.03, 2.48, 9.42], [-0.36, 4.88, 9.43], [-1.67, 7.17, 9.48], [3.7, 2.52, 9.48], [2.36, 4.86, 9.46], [1.01, 7.17, 9.48], [6.37, 2.52, 9.48], [5.02, 4.84, 9.49], [3.68, 7.16, 9.48], [9.04, 2.5, 9.46], [-1.7, 2.5, 9.44], [-3.03, 4.86, 9.48], [-4.35, 7.16, 9.47], [2.33, 0.6, 12.82], [-3.03, 7.17, 12.79], [-2.69, 5.82, 12.82], [-1.36, 5.43, 12.98], [4.67, 1.18, 12.76], [-0.69, 7.75, 12.82], [-1.03, 4.08, 13.08], [0.32, 3.69, 13.16], [-0.35, 6.4, 12.96], [0.99, 6.01, 12.93], [7.01, 1.76, 12.77], [1.66, 8.33, 12.8], [0.66, 2.34, 13.08], [1.99, 1.95, 12.92], [1.33, 4.66, 12.99], [2.66, 4.27, 12.77], [1.99, 6.98, 12.79], [3.33, 6.59, 12.66], [9.36, 2.34, 12.83], [-5.37, 6.59, 12.79], [2.99, 2.92, 12.76], [4.33, 2.53, 12.65], [3.66, 5.24, 12.61], [5.01, 4.85, 12.55], [-5.04, 5.24, 12.67], [-3.69, 4.85, 12.69], [5.34, 3.5, 12.59], [6.68, 3.11, 12.69], [-3.35, 3.5, 12.66], [-2.02, 3.12, 12.86], [-1.69, 1.76, 12.83], [-0.35, 1.37, 12.95], [-0.09, 3.42, 10.91]]}, "notes_on_the_results": {"doubts": ["For F on a site, at the interface: in RPBE+D4, the program warns that its dispersion energy in the cell without the defect may not compare with other structures'.", "For F on a site, at the interface: in RPBE+D4, the program warns that its dispersion energy at its lowest form may not compare with other structures'.", "For F as an interstitial, at the interface: in RPBE+D4, the program warns that its dispersion energy in the cell without the defect may not compare with other structures'.", "For F as an interstitial, at the interface: in RPBE+D4, the program warns that its dispersion energy at its lowest form may not compare with other structures'.", "For F as an interstitial, at the interface: in RPBE+D4, the program warns that its dispersion energy at its highest point along [-101] may not compare with other structures'.", "For F as an interstitial, at the interface: in RPBE+D4, the program warns that its dispersion energy at its highest point along [1-21] may not compare with other structures'."]}, "run_times": ["r²SCAN+rVV10 stresses of the perfect crystal, for its lattice, in the DFT code (1 atoms): 10 s on 16 vCPUs (AMD EPYC).", "search for forms and paths on the learned potential PET-MAD, 15 runs (107 to 156 atoms): 1 to 399 s each on 8 vCPUs (AMD EPYC, AMD EPYC 9755, Intel Xeon).", "search for forms and paths on the learned potential PET-MAD, 3 runs (154 to 156 atoms): 26 to 3,118 s each on 16 vCPUs (AMD EPYC, AMD EPYC 9755, Intel Xeon).", "force constants on the learned potential PET-MAD, from which DFT's optimiser starts, 7 runs (155 to 156 atoms): 49 to 127 s each on 8 vCPUs (AMD EPYC, AMD EPYC 9755, Intel Xeon).", "r²SCAN+rVV10 relaxations of forms, paths and saddles in the DFT code, 8 runs (155 to 156 atoms): 25 to 98 s each on one H100.", "r²SCAN+rVV10 single point, with a search for lower electronic states, in the DFT code, 18 runs (107 to 156 atoms): 39 to 140 s each on one H100.", "rev-vdW-DF2 stresses of the perfect crystal, for its lattice, in the DFT code (1 atoms): 8 s on 16 vCPUs (AMD EPYC).", "rev-vdW-DF2 single point, with a search for lower electronic states, in the DFT code, 13 runs (107 to 156 atoms): 25 to 42 s each on one H100.", "RPBE+D4 stresses of the perfect crystal, for its lattice, in the DFT code (1 atoms): 10 s on 16 vCPUs (AMD EPYC).", "RPBE+D4 single point, with a search for lower electronic states, in the DFT code, 12 runs (107 to 156 atoms): 23 to 34 s each on one H100.", "rev-vdW-DF2 single point, with a search for lower electronic states, in the DFT code (155 atoms): 938 s on 16 vCPUs (Intel Xeon).", "RPBE+D4 single point, with a search for lower electronic states, in the DFT code, 2 runs (108 to 155 atoms): 284 to 439 s each on 16 vCPUs (AMD EPYC).", "r²SCAN+rVV10 relaxations of forms, paths and saddles in the DFT code, 6 runs (107 to 109 atoms): 303 to 1,628 s each on 8 vCPUs (AMD EPYC, AMD EPYC 9755)."]}